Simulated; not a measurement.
{"material": "R-3 La₄Ti₃O₁₂(0001) on C2/c Ta₂O₅(100)", "family": "junctions of semiconductors and insulators", "design": {"substrate": "Ta2O5", "film": "La4Ti3O12", "fit": 1}, "method": "One abrupt interface between two stoichiometric slabs in vacuum, at 0 K, with the film strained to the substrate. Indices are on the axes of each space group's standard setting. Each crystal was relaxed beforehand in r²SCAN+rVV10 in VASP. The learned potential PET-MAD ranked its faces and endings, and with D3 chose the arrangement, and but for magnetic metals and some other magnets set the film's thinning and inner displacements and each slab's far face, which DFT holds as they are. r²SCAN+rVV10 in our DFT code (PAW, 480 eV, dipole correction) relaxed up to 6 Å on each side of the interface, and the same atoms of each slab alone, for up to three pairs of endings. The values are those of the pair with the highest work of separation less the cost of its two cuts, which is the potential's less what the bare slabs gain in DFT. Band edges are those of the unstrained bulk crystals in HSE06, plus any spin–orbit shift from r²SCAN in VASP, lined up by the atoms' potentials in each slab's middle, and followed to the interface along any field there.", "check_against_measurements": {"summary": "The valence offsets were compared with published measurements on 103 pairs, whatever face was measured, and the conduction offsets on 40, many of them derived from measured gaps. They were 0.91 and 0.93 eV off (root mean square). Half of the valence offsets were within 0.38 eV, but 19 missed by over 1 eV, and the worst by 3.9 eV. Sorted afterwards, those with a face that is said to be made neutral by a partly filled plane, or with a warning of a field, did no better than predicting no change, and those with a gap of over 6 eV were about 1.2 eV off. The work and the dipole are unchecked. About a fifth of the library was added after this comparison: most of its magnets, ordered alloys and semimetals, every crystal of over 24 atoms, and those with Pr, Nd or a noble gas.", "properties": {"valence offset": {"bar": "missed, with a mean error in a change of 0.92 eV, against a bar of 0.35 and 1.76 for predicting no change", "least_change_taken_as_resolved": "0.95 eV"}, "conduction offset": {"bar": "missed, with a mean error in a change of 0.70 eV, against a bar of 0.35 and 1.42 for predicting no change", "least_change_taken_as_resolved": "0.95 eV"}}}, "known_limit": "Our DFT code often warns that a k-mesh, which is shifted off Γ, lacks the crystal's symmetry. For 107 bulk crystals with that warning, the HSE06 gaps were within 0.1 eV of VASP's. Its effect on the slabs is untested.", "warnings": ["This is the B form of Ta₂O₅, which is made under pressure, and not the form of usual films.", "Nothing tests how far the two crystals would react in time, or whether this interface could be grown. Other faces, endings or oxygen contents can give very different values."], "substrate": {"formula": "Ta2O5", "space_group": "C2/c", "lattice_lengths_A": [12.798, 4.838, 5.511], "face": "(100)", "cells_in_the_ending": 1, "outer_planes_before_relaxing": "O₂, Ta₂ at 0.8 Å, O₂ at 1.2 Å, O₂ at 2.5 Å", "on_the_relaxed_bare_face": "each element's outermost atom lies at a depth of 0.0 Å for O and 0.8 Å for Ta", "hse06_gap_eV": 4.69, "r2scan_rvv10_gap_without_spin_orbit_coupling_eV": 3.68, "spin_orbit_coupling_included": true, "bare_ionisation_energy_eV": 8.87, "bare_electron_affinity_eV": 4.18}, "film": {"formula": "La4Ti3O12", "space_group": "R-3", "lattice_lengths_A": [5.55, 5.55, 26.082], "face": "(0001)", "cells_in_the_ending": 1, "outer_planes_before_relaxing": "La, O₃ at 0.3 Å, Ti at 1.1 Å, LaO₃ at 2.4 Å", "on_the_relaxed_bare_face": "each element's outermost atom lies at a depth of 0.0 Å for La, 0.0 Å for O and 0.8 Å for Ti", "note": "The lattice lengths are the unstrained crystal's, and the bare levels the strained film's.", "hse06_gap_eV": 4.5, "r2scan_rvv10_gap_without_spin_orbit_coupling_eV": 3.38, "spin_orbit_coupling_included": true, "bare_ionisation_energy_eV": 6.14, "bare_electron_affinity_eV": 1.64}, "fit": "2 cells of La₄Ti₃O₁₂(0001) on 2 of Ta₂O₅(100), with [1-210] along [001], in 53.3 Å² and 198 atoms; the film is strained by +0.7% and −0.7% in the plane and +0.2% along its normal", "values": {"valence_offset_eV": 0.37, "conduction_offset_eV": 0.18, "work_of_separation_J_per_m2": 1.17, "shortest_distance_across_A": 2.04, "interface_dipole_eV": -2.35, "alignment": "staggered (type II), with the lower conduction edge in Ta₂O₅ and the higher valence edge in La₄Ti₃O₁₂"}, "standard_errors": {}, "definitions": {"valence_offset_eV": "The film's valence edge less the substrate's.", "conduction_offset_eV": "The film's conduction edge less the substrate's.", "work_of_separation_J_per_m2": "The energy to part the interface into two relaxed slabs, with the film still strained.", "shortest_distance_across_A": "The shortest distance between an atom of the substrate and one of the film.", "interface_dipole_eV": "How far joining raises the film's levels against the substrate's, from where a common vacuum level puts them."}, "search": ["the learned potential PET-MAD, with D3's dispersion, relaxed 32 placings, and has a work of separation of 1.23 J/m² for this one", "Ta₂O₅ ends, before relaxing and in one cell of its face, in O₂, Ta₂ at 0.8 Å, O₂ at 1.2 Å, O₂ at 2.5 Å", "La₄Ti₃O₁₂ ends, before relaxing and in one cell of its face, in La, O₃ at 0.3 Å, Ti at 1.1 Å, LaO₃ at 2.4 Å"], "other_endings": [], "bonding": "shortest distance across 2.04 Å (O–Ta, the film's atom first); contacts within 1.17 times their covalent radii and 0.7 Å of both atoms' shortest: O–Ta 3.8 per nm² at 2.04–2.28 Å, La–O 9.4 per nm² at 2.40–3.08 Å", "structure": {"cell_A": [[0.0, 5.511, 0.0], [-9.676, 0.0, 0.0], [0.0, 0.0, 57.6]], "symbols": "O O Ta Ta O O O O O O Ta Ta O O O O Ta Ta O O O O O O Ta Ta O O O O Ta Ta O O O O O O Ta Ta O O O O Ta Ta O O O O O O Ta Ta O O O O Ta Ta O O O O O O Ta Ta O O O O Ta Ta O O O O O O Ta Ta O O La O O O Ti La O O O Ti O O O La Ti O O O La La O O O Ti La O O O Ti O O O La Ti O O O La La O O O Ti La O O O Ti O O O La Ti O O O La La O O O Ti La O O O Ti O O O La Ti O O O La La O O O Ti La O O O Ti O O O La Ti O O O La La O O O Ti La O O O Ti O O O La Ti O O O La", "substrate_atoms": 84, "positions_from_the_learned_potential_A": [[-4.7, 5.14, 7.01], [-0.15, 2.39, 7.01], [-3.76, 3.65, 7.82], [-1.08, 0.89, 7.82], [-2.57, 2.12, 7.82], [-2.28, 4.88, 7.82], [-0.5, 0.99, 9.61], [-4.35, 3.74, 9.61], [-2.14, 2.86, 10.95], [-2.7, 0.11, 10.95], [-1.19, 1.34, 11.34], [-3.64, 4.09, 11.34], [-0.35, 5.05, 12.16], [-4.49, 2.29, 12.16], [-2.07, 1.22, 13.26], [-2.77, 3.98, 13.26], [-1.23, 4.94, 14.08], [-3.61, 2.19, 14.08], [-0.27, 3.41, 14.47], [-4.56, 0.66, 14.47], [-2.88, 2.55, 15.81], [-1.96, 5.3, 15.81], [-4.56, 4.44, 17.16], [-0.27, 1.68, 17.16], [-3.61, 2.91, 17.54], [-1.23, 0.15, 17.54], [-2.77, 1.12, 18.36], [-2.07, 3.88, 18.36], [-4.51, 2.78, 19.47], [-0.34, 0.01, 19.48], [-3.64, 1.01, 20.31], [-1.17, 3.78, 20.43], [-2.68, 5.0, 20.67], [-2.15, 2.25, 20.65], [-0.7, 4.05, 22.25], [-4.18, 1.4, 22.13], [-2.12, 0.36, 23.72], [-2.56, 3.05, 24.3], [-1.05, 4.29, 24.22], [-3.67, 1.41, 23.96], [-9.59, 2.7, 24.57], [-4.57, 5.3, 24.49], [-9.54, 5.14, 7.01], [-4.99, 2.39, 7.01], [-8.6, 3.65, 7.82], [-5.92, 0.89, 7.82], [-7.41, 2.12, 7.82], [-7.12, 4.88, 7.82], [-5.33, 0.99, 9.61], [-9.18, 3.74, 9.61], [-6.98, 2.86, 10.95], [-7.54, 0.11, 10.95], [-6.03, 1.34, 11.34], [-8.48, 4.09, 11.34], [-5.19, 5.05, 12.16], [-9.33, 2.29, 12.16], [-6.91, 1.22, 13.26], [-7.6, 3.98, 13.26], [-6.07, 4.94, 14.08], [-8.44, 2.19, 14.08], [-5.11, 3.41, 14.47], [-9.4, 0.66, 14.47], [-7.72, 2.55, 15.81], [-6.8, 5.3, 15.81], [-9.4, 4.44, 17.16], [-5.11, 1.68, 17.16], [-8.44, 2.91, 17.54], [-6.07, 0.15, 17.54], [-7.6, 1.12, 18.36], [-6.91, 3.88, 18.36], [-9.31, 2.82, 19.49], [-5.19, 0.06, 19.47], [-8.47, 0.97, 20.17], [-6.06, 3.73, 20.2], [-7.55, 4.97, 20.7], [-6.96, 2.2, 20.69], [-5.19, 4.19, 21.86], [-9.34, 1.36, 21.85], [-6.95, 0.46, 23.58], [-7.45, 3.19, 23.29], [-5.95, 4.3, 23.53], [-8.5, 1.6, 23.47], [-5.12, 2.77, 24.42], [-9.25, 0.05, 24.5], [-0.59, 3.49, 50.59], [-3.4, 5.11, 50.56], [-2.62, 2.35, 50.55], [-0.62, 0.31, 50.57], [-2.21, 0.74, 49.78], [-8.67, 0.75, 48.65], [-1.08, 1.97, 48.44], [-1.7, 4.67, 48.45], [-8.71, 3.85, 48.45], [-0.61, 3.5, 47.31], [-0.09, 5.04, 46.26], [-9.18, 2.3, 46.26], [-2.2, 3.18, 46.25], [-2.22, 0.74, 46.16], [-8.67, 0.75, 44.97], [-2.7, 4.72, 44.15], [-3.32, 1.91, 44.16], [-0.64, 1.11, 44.15], [-0.61, 3.51, 43.85], [-2.23, 0.74, 42.15], [-0.13, 5.04, 41.85], [-9.19, 2.34, 41.84], [-2.19, 3.15, 41.85], [-3.83, 3.5, 41.03], [-0.61, 3.51, 39.84], [-2.75, 4.72, 39.73], [-3.3, 1.96, 39.73], [-0.61, 1.06, 39.72], [-2.22, 0.75, 38.64], [-1.7, 2.28, 37.56], [-1.14, 5.04, 37.56], [-3.83, 0.44, 37.56], [-3.83, 3.5, 37.44], [-0.61, 3.5, 36.26], [-9.15, 4.72, 35.43], [-0.1, 1.91, 35.45], [-2.25, 3.86, 35.44], [-2.22, 0.75, 35.14], [-8.68, 0.74, 33.44], [-1.74, 2.29, 33.14], [-1.12, 5.1, 33.13], [-3.8, 0.39, 33.13], [-0.61, 3.5, 32.32], [-2.26, 0.77, 31.15], [-9.19, 4.7, 31.05], [-0.17, 1.93, 31.05], [-2.21, 3.86, 30.93], [-3.85, 3.48, 29.89], [-3.28, 4.88, 28.51], [-2.89, 2.1, 28.88], [-0.55, 0.34, 28.8], [-0.65, 3.48, 28.78], [-2.21, 0.81, 27.38], [-1.04, 2.04, 26.92], [-1.62, 4.85, 26.2], [-8.71, 3.92, 26.99], [-3.88, 3.73, 26.33], [-5.43, 0.73, 50.59], [-8.24, 2.35, 50.56], [-7.46, 5.1, 50.55], [-5.46, 3.07, 50.57], [-7.05, 3.5, 49.78], [-3.83, 3.5, 48.65], [-5.92, 4.72, 48.44], [-6.54, 1.92, 48.45], [-3.87, 1.09, 48.45], [-5.44, 0.74, 47.31], [-4.93, 2.28, 46.26], [-4.34, 5.05, 46.26], [-7.04, 0.42, 46.25], [-7.06, 3.5, 46.16], [-3.84, 3.5, 44.97], [-7.54, 1.97, 44.15], [-8.16, 4.66, 44.16], [-5.48, 3.86, 44.15], [-5.45, 0.75, 43.85], [-7.06, 3.5, 42.15], [-4.97, 2.29, 41.85], [-4.35, 5.1, 41.84], [-7.03, 0.39, 41.85], [-8.67, 0.75, 41.03], [-5.45, 0.75, 39.84], [-7.59, 1.97, 39.73], [-8.14, 4.72, 39.73], [-5.45, 3.82, 39.72], [-7.06, 3.5, 38.64], [-6.53, 5.04, 37.56], [-5.97, 2.28, 37.56], [-8.66, 3.19, 37.56], [-8.67, 0.74, 37.44], [-5.45, 0.75, 36.26], [-4.32, 1.97, 35.43], [-4.93, 4.66, 35.45], [-7.09, 1.11, 35.44], [-7.06, 3.51, 35.14], [-3.84, 3.5, 33.44], [-6.58, 5.04, 33.14], [-5.96, 2.34, 33.13], [-8.64, 3.15, 33.13], [-5.45, 0.75, 32.32], [-7.03, 3.53, 31.13], [-4.32, 2.15, 31.17], [-4.86, 4.91, 30.88], [-7.14, 1.11, 31.16], [-8.66, 0.75, 30.01], [-8.19, 2.34, 29.03], [-7.49, 5.13, 28.99], [-5.49, 3.15, 28.98], [-5.4, 0.74, 28.57], [-7.09, 3.49, 27.64], [-5.98, 4.7, 26.8], [-6.67, 1.9, 26.87], [-3.61, 1.3, 26.3], [-8.7, 0.72, 26.74]], "relaxed_positions_A": [[-4.7, 5.14, 7.01], [-0.15, 2.39, 7.01], [-3.76, 3.65, 7.82], [-1.08, 0.89, 7.82], [-2.57, 2.12, 7.82], [-2.28, 4.88, 7.82], [-0.5, 0.99, 9.61], [-4.35, 3.74, 9.61], [-2.14, 2.86, 10.95], [-2.7, 0.11, 10.95], [-1.19, 1.34, 11.34], [-3.64, 4.09, 11.34], [-0.35, 5.05, 12.16], [-4.49, 2.29, 12.16], [-2.07, 1.22, 13.26], [-2.77, 3.98, 13.26], [-1.23, 4.94, 14.08], [-3.61, 2.19, 14.08], [-0.27, 3.41, 14.47], [-4.56, 0.66, 14.47], [-2.88, 2.55, 15.81], [-1.96, 5.3, 15.81], [-4.56, 4.44, 17.16], [-0.27, 1.68, 17.16], [-3.61, 2.91, 17.54], [-1.23, 0.15, 17.54], [-2.77, 1.12, 18.36], [-2.07, 3.88, 18.36], [-4.51, 2.79, 19.47], [-0.34, 0.02, 19.48], [-3.64, 1.03, 20.33], [-1.16, 3.8, 20.46], [-2.68, 5.01, 20.66], [-2.15, 2.26, 20.66], [-0.69, 4.05, 22.24], [-4.21, 1.39, 22.13], [-2.11, 0.36, 23.7], [-2.57, 3.05, 24.29], [-1.07, 4.31, 24.29], [-3.66, 1.4, 23.98], [-9.61, 2.7, 24.56], [-4.55, 5.28, 24.48], [-9.54, 5.14, 7.01], [-4.99, 2.39, 7.01], [-8.6, 3.65, 7.82], [-5.92, 0.89, 7.82], [-7.41, 2.12, 7.82], [-7.12, 4.88, 7.82], [-5.33, 0.99, 9.61], [-9.18, 3.74, 9.61], [-6.98, 2.86, 10.95], [-7.54, 0.11, 10.95], [-6.03, 1.34, 11.34], [-8.48, 4.09, 11.34], [-5.19, 5.05, 12.16], [-9.33, 2.29, 12.16], [-6.91, 1.22, 13.26], [-7.6, 3.98, 13.26], [-6.07, 4.94, 14.08], [-8.44, 2.19, 14.08], [-5.11, 3.41, 14.47], [-9.4, 0.66, 14.47], [-7.72, 2.55, 15.81], [-6.8, 5.3, 15.81], [-9.4, 4.44, 17.16], [-5.11, 1.68, 17.16], [-8.44, 2.91, 17.54], [-6.07, 0.15, 17.54], [-7.6, 1.12, 18.36], [-6.91, 3.88, 18.36], [-9.31, 2.83, 19.49], [-5.19, 0.07, 19.47], [-8.48, 0.99, 20.18], [-6.04, 3.75, 20.21], [-7.55, 4.99, 20.69], [-6.96, 2.22, 20.69], [-5.21, 4.19, 21.88], [-9.35, 1.37, 21.85], [-6.95, 0.46, 23.59], [-7.45, 3.17, 23.3], [-5.95, 4.3, 23.57], [-8.51, 1.6, 23.47], [-5.12, 2.75, 24.43], [-9.25, 0.06, 24.51], [-0.58, 3.5, 50.6], [-3.4, 5.11, 50.58], [-2.61, 2.35, 50.56], [-0.62, 0.32, 50.58], [-2.21, 0.75, 49.79], [-8.66, 0.76, 48.66], [-1.08, 1.97, 48.45], [-1.7, 4.68, 48.46], [-8.7, 3.85, 48.46], [-0.6, 3.5, 47.32], [-0.09, 5.05, 46.27], [-9.17, 2.3, 46.27], [-2.19, 3.18, 46.26], [-2.22, 0.75, 46.17], [-8.67, 0.75, 44.98], [-2.7, 4.73, 44.16], [-3.32, 1.91, 44.17], [-0.64, 1.11, 44.17], [-0.6, 3.51, 43.86], [-2.22, 0.75, 42.16], [-0.13, 5.05, 41.86], [-9.18, 2.35, 41.85], [-2.18, 3.15, 41.86], [-3.83, 3.51, 41.04], [-0.6, 3.52, 39.86], [-2.74, 4.73, 39.74], [-3.3, 1.97, 39.74], [-0.61, 1.07, 39.73], [-2.22, 0.75, 38.66], [-1.69, 2.29, 37.58], [-1.13, 5.05, 37.57], [-3.82, 0.44, 37.57], [-3.83, 3.5, 37.46], [-0.61, 3.51, 36.27], [-9.15, 4.73, 35.45], [-0.09, 1.91, 35.46], [-2.25, 3.87, 35.45], [-2.22, 0.76, 35.15], [-8.67, 0.75, 33.45], [-1.74, 2.29, 33.15], [-1.12, 5.11, 33.14], [-3.8, 0.4, 33.15], [-0.6, 3.51, 32.33], [-2.25, 0.77, 31.16], [-9.19, 4.71, 31.05], [-0.15, 1.94, 31.05], [-2.21, 3.85, 30.93], [-3.85, 3.5, 29.9], [-3.28, 4.89, 28.53], [-2.89, 2.12, 28.84], [-0.55, 0.36, 28.8], [-0.64, 3.49, 28.79], [-2.21, 0.84, 27.41], [-1.03, 2.04, 26.92], [-1.63, 4.83, 26.19], [-8.71, 3.93, 26.97], [-3.9, 3.72, 26.35], [-5.42, 0.74, 50.6], [-8.24, 2.36, 50.58], [-7.45, 5.11, 50.56], [-5.45, 3.07, 50.58], [-7.05, 3.5, 49.79], [-3.82, 3.51, 48.66], [-5.92, 4.73, 48.45], [-6.53, 1.92, 48.46], [-3.86, 1.1, 48.46], [-5.44, 0.75, 47.32], [-4.92, 2.29, 46.27], [-4.34, 5.06, 46.27], [-7.03, 0.43, 46.26], [-7.05, 3.5, 46.17], [-3.83, 3.51, 44.98], [-7.54, 1.97, 44.16], [-8.15, 4.67, 44.17], [-5.47, 3.87, 44.17], [-5.44, 0.76, 43.86], [-7.06, 3.51, 42.16], [-4.96, 2.29, 41.86], [-4.34, 5.11, 41.85], [-7.02, 0.4, 41.86], [-8.67, 0.76, 41.04], [-5.44, 0.76, 39.86], [-7.58, 1.97, 39.74], [-8.14, 4.73, 39.74], [-5.44, 3.82, 39.73], [-7.05, 3.51, 38.66], [-6.53, 5.05, 37.58], [-5.97, 2.29, 37.57], [-8.66, 3.2, 37.57], [-8.67, 0.75, 37.46], [-5.44, 0.75, 36.27], [-4.31, 1.97, 35.45], [-4.93, 4.67, 35.46], [-7.09, 1.11, 35.45], [-7.05, 3.51, 35.15], [-3.83, 3.51, 33.45], [-6.58, 5.05, 33.15], [-5.96, 2.35, 33.14], [-8.63, 3.15, 33.15], [-5.44, 0.76, 32.33], [-7.03, 3.53, 31.14], [-4.34, 2.11, 31.13], [-4.84, 4.89, 30.9], [-7.11, 1.1, 31.13], [-8.65, 0.76, 30.01], [-8.18, 2.34, 29.02], [-7.49, 5.13, 28.98], [-5.48, 3.18, 28.96], [-5.41, 0.76, 28.63], [-7.08, 3.51, 27.64], [-6.0, 4.72, 26.78], [-6.64, 1.92, 26.88], [-3.58, 1.3, 26.26], [-8.67, 0.74, 26.74]], "largest_force_eV_per_A": 0.059}, "run_times": ["structure search with the learned potential PET-MAD and D3 (198 atoms): 466 s on 16 vCPUs (AMD EPYC).", "r²SCAN+rVV10 potentials and edges of a bulk crystal in our DFT code, 2 runs (14 to 19 atoms): 8 to 9 s each on 16 vCPUs (AMD EPYC, Intel Xeon).", "HSE06 band edges of a bulk crystal in our DFT code (14 atoms): 10 s on 16 vCPUs (AMD EPYC).", "HSE06 band edges of a bulk crystal in our DFT code (19 atoms): 15 s on 60 vCPUs (AMD EPYC).", "r²SCAN+rVV10 relaxation of a slab in our DFT code, 3 runs (84 to 198 atoms): 54 to 736 s each on 16 vCPUs (AMD EPYC, Intel Xeon).", "r²SCAN+rVV10 single point of a slab in our DFT code, 3 runs (84 to 198 atoms): 29 to 267 s each on 16 vCPUs (AMD EPYC, Intel Xeon)."]}